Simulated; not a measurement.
{"series": "Adsorption of N2O on bare oxides", "what_changes": "the oxide", "about": "These values are gathered from the members' own records, and the series may have further members that aren't given here. A pair of members is compared in the methods that have both. The methods disagree on it if two put it in opposite orders, each by more than any stated margin, and it's otherwise too close to tell if one is within that margin. Signs are counted likewise. A percentage is null where the mean size is within the margin. Agreement between methods doesn't show that they're right.", "quantities": [{"quantity": "adsorption energy, in eV", "methods_and_checks": ["Plane-wave PAW DFT, with one adsorbate in a periodic slab's cell. A learned potential proposed the poses, r²SCAN+rVV10 relaxed the best, and the other functionals took its lowest structure, which they relaxed again on metals and left as it was elsewhere, so another form may be lower in them. Each value is for the lowest structure found in which the adsorbate stays whole, counted from the clean slab and the free adsorbate, and is negative for binding. A member that reacted in every start, or in effect in its lowest structure, is missing. Reactions weren't searched for and no barrier was calculated, so a member with no remark on a lower product may be only metastable too. Members can also differ in their cell, as each one's coverage shows, and unlike surfaces in their slab's thickness and in how fully they're ended."], "members": [{"member": "bare MgO(100)", "note": "0.7 per nm²; O partly bonded to the surface's Mg at 2.49 Å", "r²SCAN+rVV10": -0.33, "rev-vdW-DF2": -0.22, "RPBE-D3": -0.24, "HSE06-D3": -0.35, "ωB97M-V": -0.34}, {"member": "bare α-Al₂O₃(0001)", "note": "0.7 per nm²; O bonded to the surface's Al at 2.04 Å", "r²SCAN+rVV10": -0.7, "rev-vdW-DF2": -0.58, "RPBE-D3": -0.49, "HSE06-D3": -0.71, "ωB97M-V": -0.78}, {"member": "bare α-quartz SiO₂(0001), closed by siloxane bridges", "note": "0.7 per nm²; no bond to the surface; its class is unchecked against measurements", "r²SCAN+rVV10": -0.22, "rev-vdW-DF2": -0.18, "RPBE-D3": -0.19, "HSE06-D3": -0.22, "ωB97M-V": -0.23}, {"member": "bare anatase TiO₂(101)", "note": "0.9 per nm²; N bonded to the surface's Ti at 2.50 Å", "r²SCAN+rVV10": -0.52, "rev-vdW-DF2": -0.4, "RPBE-D3": -0.34, "HSE06-D3": -0.46, "ωB97M-V": -0.48}, {"member": "bare Cu₂O(111)", "note": "0.8 per nm²; N bonded to the surface's Cu at 1.83 Å; counted from a metastable form of the clean slab; its own record has a doubt", "r²SCAN+rVV10": -0.77, "rev-vdW-DF2": -0.72, "RPBE-D3": -0.6, "HSE06-D3": -0.71, "ωB97M-V": -0.66}, {"member": "bare wurtzite ZnO(10-10)", "note": "0.7 per nm²; N bonded to the surface's Zn at 2.21 Å", "r²SCAN+rVV10": -0.54, "rev-vdW-DF2": -0.41, "RPBE-D3": -0.36, "HSE06-D3": -0.46, "ωB97M-V": -0.46}, {"member": "bare β-Ga₂O₃(010)", "note": "0.7 per nm²; N bonded to the surface's Ga at 2.17 Å; counted from a metastable form of the clean slab", "r²SCAN+rVV10": -0.7, "rev-vdW-DF2": -0.52, "RPBE-D3": -0.4, "HSE06-D3": -0.6, "ωB97M-V": -0.62}, {"member": "bare bixbyite Y₂O₃(111)", "note": "0.5 per nm²; O bonded to the surface's Y at 2.82 Å", "r²SCAN+rVV10": -0.54, "rev-vdW-DF2": -0.44, "RPBE-D3": -0.38, "HSE06-D3": -0.53, "ωB97M-V": -0.64}, {"member": "bare monoclinic ZrO₂(-111)", "note": "0.8 per nm²; O bonded to the surface's Zr at 2.54 Å", "r²SCAN+rVV10": -0.54, "rev-vdW-DF2": -0.41, "RPBE-D3": -0.3, "HSE06-D3": -0.51, "ωB97M-V": -0.61}, {"member": "bare bixbyite In₂O₃(111)", "note": "0.6 per nm²; no bond to the surface", "r²SCAN+rVV10": -0.48, "rev-vdW-DF2": -0.34, "RPBE-D3": -0.34, "HSE06-D3": -0.44, "ωB97M-V": -0.54}, {"member": "bare rutile SnO₂(110)", "note": "0.8 per nm²; N bonded to the surface's Sn at 2.44 Å", "r²SCAN+rVV10": -0.65, "rev-vdW-DF2": -0.48, "RPBE-D3": -0.37, "HSE06-D3": -0.59, "ωB97M-V": -0.63}, {"member": "bare hexagonal La₂O₃(0001)", "note": "0.8 per nm²; O bonded to the surface's La at 2.98 Å", "r²SCAN+rVV10": -0.34, "rev-vdW-DF2": -0.25, "RPBE-D3": -0.19, "HSE06-D3": -0.34, "ωB97M-V": -0.35}, {"member": "bare monoclinic HfO₂(-111)", "note": "0.8 per nm²; O bonded to the surface's Hf at 2.49 Å", "r²SCAN+rVV10": -0.57, "rev-vdW-DF2": -0.42, "RPBE-D3": -0.31, "HSE06-D3": -0.52, "ωB97M-V": -0.64}], "agreement": {"margin": 0.05, "all methods": {"on_each_member's_sign": {"agree": 13, "disagree": 0}, "on_each_pair's_order": {"agree": 41, "disagree": 4, "too_close_to_tell": 33}}, "rev-vdW-DF2 against r²SCAN+rVV10": {"on_each_member's_sign": {"agree": 13, "disagree": 0}, "on_each_pair's_order": {"agree": 61, "disagree": 0, "too_close_to_tell": 17}, "mean_difference": 0.118, "mean_absolute_difference_as_percent_of_the_mean_size": 22.2, "mean_absolute_difference_in_changes_between_members_as_percent_of_their_mean_size": 25.7}, "RPBE-D3 against r²SCAN+rVV10": {"on_each_member's_sign": {"agree": 13, "disagree": 0}, "on_each_pair's_order": {"agree": 51, "disagree": 0, "too_close_to_tell": 27}, "mean_difference": 0.184, "mean_absolute_difference_as_percent_of_the_mean_size": 34.6, "mean_absolute_difference_in_changes_between_members_as_percent_of_their_mean_size": 47.6}, "HSE06-D3 against r²SCAN+rVV10": {"on_each_member's_sign": {"agree": 13, "disagree": 0}, "on_each_pair's_order": {"agree": 61, "disagree": 0, "too_close_to_tell": 17}, "mean_difference": 0.0354, "mean_absolute_difference_as_percent_of_the_mean_size": 7.5, "mean_absolute_difference_in_changes_between_members_as_percent_of_their_mean_size": 23.8}, "ωB97M-V against r²SCAN+rVV10": {"on_each_member's_sign": {"agree": 13, "disagree": 0}, "on_each_pair's_order": {"agree": 50, "disagree": 2, "too_close_to_tell": 26}, "mean_difference": -0.00615, "mean_absolute_difference_as_percent_of_the_mean_size": 10.7, "mean_absolute_difference_in_changes_between_members_as_percent_of_their_mean_size": 43.8}}}]}